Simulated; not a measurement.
{"series": "Clusters of 2 atoms on monolayer 1T-SnS₂", "what_changes": "the metal", "about": "These values are gathered from the members' own records, and the series may have further members that aren't given here. A pair of members is compared in the methods that have both. The methods disagree on it if two put it in opposite orders, each by more than any stated margin, and it's otherwise too close to tell if one is within that margin. Signs are counted likewise. A percentage is null where the mean size is within the margin. Agreement between methods doesn't show that they're right.", "quantities": [{"quantity": "heaped less flat, for the whole cluster (positive if flat is lower), in eV", "methods_and_checks": ["Slab DFT in our DFT code, on the lowest flat and heaped clusters that a search with learned potentials and DFT found. Each semilocal method relaxed those, and any hybrid's or VASP's values are single points. A positive binding is a gain. One that breaks or much stretches a bond of the slab counts as reacted, and is used only where no other was found, or where most clusters react. A cluster is heaped if an atom sits on top of others, or stands over 1.2 Å above one and clearly further from the slab, so an upright one counts. Any other is called flat, and can be tilted, puckered or even three-dimensional. Either may be a saddle. This method missed our own marks against measurements. In r²SCAN+rVV10, dimers' binding on metals had a median error of 47% (0.09 eV; always guessing the measured median gives 34%), too strong in 6 of 14, with the right sign in 10 of 11 changes over 0.1 eV. Lone atoms' binding, nearly all on metals, had a median error of 26% (0.53 eV; always guessing the measured median gives 15%), too strong in 21 of 26, with the right sign in 48 of 62 changes over 0.1 eV. Whether the flat cluster of six is the lower gave the observed wetting in 50 of 59 pairs, and wrongly said 'wets' in 9 and 'does not wet' in 0, while guessing that metals alone are wetted gets 50. No nitride, silica or passivated face was among these. The search can miss a form's lowest cluster, and the slab, its mesh or a sheet's cell can be too small. A search of twice the effort from another seed, on 25 random pairs whose surface mostly stays intact, ended over 0.1 eV lower for 8 of 129 structures and as much higher for 1 (by at most 1.2 eV, or 11% of that one's binding against free atoms). It found 6 forms that the first hadn't, and missed 3. With a denser mesh (and a metal one layer thicker) or a wider sheet, the binding per atom of 12 clusters of four against free atoms moved by at most 0.09 eV (2%). Heaped less flat moved by at most 0.11 eV (10% of its mean size), but for one case whose new search missed the lowest heap, by 2.0 eV."], "members": [{"member": "Ag", "note": "Its own record lists doubts.", "r²SCAN+rVV10": 0.4, "PBEsol": 0.48, "rev-vdW-DF2": 0.33, "HSE06+D3(BJ)": 0.34}, {"member": "Al", "note": "A reacted structure lies 1.2 eV lower in r²SCAN+rVV10. Its own record lists doubts.", "r²SCAN+rVV10": 0.65, "PBEsol": 0.83, "rev-vdW-DF2": 0.71, "HSE06+D3(BJ)": 0.72}, {"member": "Au", "note": "Its own record lists doubts.", "r²SCAN+rVV10": -0.08, "PBEsol": 0.16, "rev-vdW-DF2": -0.01, "HSE06+D3(BJ)": -0.1}, {"member": "Bi", "note": "Its own record lists doubts.", "r²SCAN+rVV10": 0.11, "PBEsol": 0.49, "rev-vdW-DF2": 0.5, "HSE06+D3(BJ)": 0.2}, {"member": "Rh", "note": "Its flat form's atoms differ in height by 1.3 Å, so that form isn't a level layer. A reacted structure lies 2.5 eV lower in r²SCAN+rVV10. Its own record lists doubts.", "r²SCAN+rVV10": 0.95, "HSE06+D3(BJ)": 0.78}, {"member": "Sb", "r²SCAN+rVV10": 0.01, "PBEsol": 0.43, "rev-vdW-DF2": 0.34, "HSE06+D3(BJ)": 0.1}, {"member": "Sn", "note": "Its own record lists doubts.", "r²SCAN+rVV10": 1.15, "PBEsol": 1.45, "rev-vdW-DF2": 1.51, "HSE06+D3(BJ)": 1.26}, {"member": "Zn", "note": "Its flat form's atoms differ in height by 1.0 Å, so that form isn't a level layer. Its own record lists doubts.", "r²SCAN+rVV10": -0.38, "PBEsol": -0.22, "HSE06+D3(BJ)": -0.62}], "agreement": {"margin": 0.05, "all methods": {"on_each_member's_sign": {"agree": 6, "disagree": 1, "too_close_to_tell": 1}, "on_each_pair's_order": {"agree": 26, "disagree": 1, "too_close_to_tell": 1}}, "HSE06+D3(BJ) against r²SCAN+rVV10": {"on_each_member's_sign": {"agree": 7, "disagree": 0, "too_close_to_tell": 1}, "on_each_pair's_order": {"agree": 28, "disagree": 0}, "mean_difference": -0.0162, "mean_absolute_difference_as_percent_of_the_mean_size": 22.8, "mean_absolute_difference_in_changes_between_members_as_percent_of_their_mean_size": 23.7}, "PBEsol against r²SCAN+rVV10": {"on_each_member's_sign": {"agree": 5, "disagree": 1, "too_close_to_tell": 1}, "on_each_pair's_order": {"agree": 19, "disagree": 0, "too_close_to_tell": 2}, "mean_difference": 0.251, "mean_absolute_difference_as_percent_of_the_mean_size": 63.3, "mean_absolute_difference_in_changes_between_members_as_percent_of_their_mean_size": 24.5}, "rev-vdW-DF2 against r²SCAN+rVV10": {"on_each_member's_sign": {"agree": 4, "disagree": 0, "too_close_to_tell": 2}, "on_each_pair's_order": {"agree": 13, "disagree": 1, "too_close_to_tell": 1}, "mean_absolute_difference_as_percent_of_the_mean_size": 53.3, "mean_absolute_difference_in_changes_between_members_as_percent_of_their_mean_size": 41.4}}}, {"quantity": "binding per atom, against lone adatoms, in eV", "methods_and_checks": ["Slab DFT in our DFT code, on the lowest flat and heaped clusters that a search with learned potentials and DFT found. Each semilocal method relaxed those, and any hybrid's or VASP's values are single points. A positive binding is a gain. One that breaks or much stretches a bond of the slab counts as reacted, and is used only where no other was found, or where most clusters react. A cluster is heaped if an atom sits on top of others, or stands over 1.2 Å above one and clearly further from the slab, so an upright one counts. Any other is called flat, and can be tilted, puckered or even three-dimensional. Either may be a saddle. This method missed our own marks against measurements. In r²SCAN+rVV10, dimers' binding on metals had a median error of 47% (0.09 eV; always guessing the measured median gives 34%), too strong in 6 of 14, with the right sign in 10 of 11 changes over 0.1 eV. Lone atoms' binding, nearly all on metals, had a median error of 26% (0.53 eV; always guessing the measured median gives 15%), too strong in 21 of 26, with the right sign in 48 of 62 changes over 0.1 eV. Whether the flat cluster of six is the lower gave the observed wetting in 50 of 59 pairs, and wrongly said 'wets' in 9 and 'does not wet' in 0, while guessing that metals alone are wetted gets 50. No nitride, silica or passivated face was among these. The search can miss a form's lowest cluster, and the slab, its mesh or a sheet's cell can be too small. A search of twice the effort from another seed, on 25 random pairs whose surface mostly stays intact, ended over 0.1 eV lower for 8 of 129 structures and as much higher for 1 (by at most 1.2 eV, or 11% of that one's binding against free atoms). It found 6 forms that the first hadn't, and missed 3. With a denser mesh (and a metal one layer thicker) or a wider sheet, the binding per atom of 12 clusters of four against free atoms moved by at most 0.09 eV (2%). Heaped less flat moved by at most 0.11 eV (10% of its mean size), but for one case whose new search missed the lowest heap, by 2.0 eV."], "members": [{"member": "Ag", "note": "Its own record lists doubts.", "r²SCAN+rVV10": -0.14, "PBEsol": -0.2, "rev-vdW-DF2": -0.18, "HSE06+D3(BJ)": -0.12}, {"member": "Al", "note": "A reacted structure lies 1.2 eV lower in r²SCAN+rVV10. Its own record lists doubts.", "r²SCAN+rVV10": 0.07, "PBEsol": -0.02, "rev-vdW-DF2": -0.01, "HSE06+D3(BJ)": 0.14}, {"member": "Au", "note": "Its own record lists doubts.", "r²SCAN+rVV10": 0.47, "PBEsol": 0.25, "HSE06+D3(BJ)": 0.49}, {"member": "Bi", "note": "Its own record lists doubts.", "r²SCAN+rVV10": 0.46, "PBEsol": 0.21, "HSE06+D3(BJ)": 0.42}, {"member": "Co", "note": "The surface reacts, and a lower structure may well have been missed.", "r²SCAN+rVV10": 0.17, "PBEsol": 0.35, "rev-vdW-DF2": 0.3, "HSE06+D3(BJ)": 0.1}, {"member": "Cu", "note": "Its flat form's atoms differ in height by 0.9 Å, so that form isn't a level layer. Its own record lists doubts.", "r²SCAN+rVV10": -0.18, "rev-vdW-DF2": -0.18, "HSE06+D3(BJ)": -0.11}, {"member": "Fe", "note": "The surface reacts, and a lower structure may well have been missed.", "PBEsol": 0.2, "rev-vdW-DF2": 0.08, "HSE06+D3(BJ)": 0.15}, {"member": "In", "note": "Its own record lists doubts.", "r²SCAN+rVV10": -0.1, "PBEsol": -0.1, "HSE06+D3(BJ)": -0.12}, {"member": "Ir", "note": "The surface reacts, and a lower structure may well have been missed.", "r²SCAN+rVV10": 0.85, "PBEsol": 0.8, "rev-vdW-DF2": 0.73, "HSE06+D3(BJ)": 0.94}, {"member": "Mg", "note": "The surface reacts, and a lower structure may well have been missed.", "PBEsol": 0.13, "rev-vdW-DF2": 0.13, "HSE06+D3(BJ)": 0.2}, {"member": "Mn", "note": "The surface reacts, and a lower structure may well have been missed.", "r²SCAN+rVV10": 0.08, "HSE06+D3(BJ)": -0.3}, {"member": "Nb", "note": "The surface reacts, and a lower structure may well have been missed.", "r²SCAN+rVV10": 0.74, "PBEsol": 0.69, "rev-vdW-DF2": 0.7, "HSE06+D3(BJ)": 0.65}, {"member": "Ni", "note": "The surface reacts, and a lower structure may well have been missed.", "r²SCAN+rVV10": -0.18, "PBEsol": -0.14}, {"member": "Pd", "note": "Its flat form's atoms differ in height by 1.1 Å, so that form isn't a level layer. A reacted structure lies 0.5 eV lower in r²SCAN+rVV10. Its own record lists doubts.", "r²SCAN+rVV10": -0.31, "PBEsol": -0.32, "HSE06+D3(BJ)": -0.37}, {"member": "Pt", "note": "The surface reacts, and a lower structure may well have been missed.", "PBEsol": 0.25, "rev-vdW-DF2": 0.26, "HSE06+D3(BJ)": 0.07}, {"member": "Re", "note": "In HSE06+D3(BJ) a structure is from another search. The surface reacts, and a lower structure may well have been missed.", "r²SCAN+rVV10": 0.46, "PBEsol": 0.34, "rev-vdW-DF2": 0.2, "HSE06+D3(BJ)": 0.73}, {"member": "Rh", "note": "Its flat form's atoms differ in height by 1.3 Å, so that form isn't a level layer. A reacted structure lies 2.5 eV lower in r²SCAN+rVV10. Its own record lists doubts.", "r²SCAN+rVV10": -0.55, "HSE06+D3(BJ)": -0.59}, {"member": "Sb", "r²SCAN+rVV10": 0.74, "PBEsol": 0.51, "rev-vdW-DF2": 0.46, "HSE06+D3(BJ)": 0.81}, {"member": "Sn", "note": "Its own record lists doubts.", "r²SCAN+rVV10": 0.08, "PBEsol": -0.08, "rev-vdW-DF2": -0.11, "HSE06+D3(BJ)": 0.13}, {"member": "Ta", "note": "The surface reacts, and a lower structure may well have been missed.", "r²SCAN+rVV10": 0.84, "PBEsol": 0.7, "rev-vdW-DF2": 0.72, "HSE06+D3(BJ)": 0.83}, {"member": "W", "note": "The surface reacts, and a lower structure may well have been missed.", "r²SCAN+rVV10": 0.56, "PBEsol": 0.53, "rev-vdW-DF2": 0.59, "HSE06+D3(BJ)": 0.52}, {"member": "Zn", "note": "Its flat form's atoms differ in height by 1.0 Å, so that form isn't a level layer. Its own record lists doubts.", "r²SCAN+rVV10": 0.33, "PBEsol": 0.1, "rev-vdW-DF2": 0.22, "HSE06+D3(BJ)": 0.54}]}, {"quantity": "energy per atom over the bulk metal, in eV", "methods_and_checks": ["Slab DFT in our DFT code, on the lowest flat and heaped clusters that a search with learned potentials and DFT found. Each semilocal method relaxed those, and any hybrid's or VASP's values are single points. A positive binding is a gain. One that breaks or much stretches a bond of the slab counts as reacted, and is used only where no other was found, or where most clusters react. A cluster is heaped if an atom sits on top of others, or stands over 1.2 Å above one and clearly further from the slab, so an upright one counts. Any other is called flat, and can be tilted, puckered or even three-dimensional. Either may be a saddle. This method missed our own marks against measurements. In r²SCAN+rVV10, dimers' binding on metals had a median error of 47% (0.09 eV; always guessing the measured median gives 34%), too strong in 6 of 14, with the right sign in 10 of 11 changes over 0.1 eV. Lone atoms' binding, nearly all on metals, had a median error of 26% (0.53 eV; always guessing the measured median gives 15%), too strong in 21 of 26, with the right sign in 48 of 62 changes over 0.1 eV. Whether the flat cluster of six is the lower gave the observed wetting in 50 of 59 pairs, and wrongly said 'wets' in 9 and 'does not wet' in 0, while guessing that metals alone are wetted gets 50. No nitride, silica or passivated face was among these. The search can miss a form's lowest cluster, and the slab, its mesh or a sheet's cell can be too small. A search of twice the effort from another seed, on 25 random pairs whose surface mostly stays intact, ended over 0.1 eV lower for 8 of 129 structures and as much higher for 1 (by at most 1.2 eV, or 11% of that one's binding against free atoms). It found 6 forms that the first hadn't, and missed 3. With a denser mesh (and a metal one layer thicker) or a wider sheet, the binding per atom of 12 clusters of four against free atoms moved by at most 0.09 eV (2%). Heaped less flat moved by at most 0.11 eV (10% of its mean size), but for one case whose new search missed the lowest heap, by 2.0 eV."], "members": [{"member": "Ag", "note": "Its own record lists doubts.", "r²SCAN+rVV10": 1.55, "PBEsol": 1.35, "rev-vdW-DF2": 1.24}, {"member": "Al", "note": "A reacted structure lies 1.2 eV lower in r²SCAN+rVV10. Its own record lists doubts.", "r²SCAN+rVV10": 1.23, "PBEsol": 0.93, "rev-vdW-DF2": 0.64}, {"member": "Au", "note": "Its own record lists doubts.", "r²SCAN+rVV10": 1.82, "PBEsol": 1.6, "rev-vdW-DF2": 1.49}, {"member": "Co", "note": "The surface reacts, and a lower structure may well have been missed.", "r²SCAN+rVV10": 0.75, "PBEsol": 0.37, "rev-vdW-DF2": 0.36}, {"member": "Cu", "note": "Its flat form's atoms differ in height by 0.9 Å, so that form isn't a level layer. Its own record lists doubts.", "r²SCAN+rVV10": 1.15, "PBEsol": 0.91, "rev-vdW-DF2": 0.84}, {"member": "Fe", "note": "The surface reacts, and a lower structure may well have been missed.", "r²SCAN+rVV10": 1.0, "PBEsol": 0.77, "rev-vdW-DF2": 0.8}, {"member": "Ir", "note": "The surface reacts, and a lower structure may well have been missed.", "r²SCAN+rVV10": 1.05, "PBEsol": 0.81, "rev-vdW-DF2": 0.8}, {"member": "Mg", "note": "The surface reacts, and a lower structure may well have been missed.", "r²SCAN+rVV10": -0.73, "PBEsol": -0.68, "rev-vdW-DF2": -0.98}, {"member": "Nb", "note": "The surface reacts, and a lower structure may well have been missed.", "r²SCAN+rVV10": 0.26, "PBEsol": 0.16, "rev-vdW-DF2": -0.08}, {"member": "Ni", "note": "The surface reacts, and a lower structure may well have been missed.", "r²SCAN+rVV10": 0.66, "PBEsol": 0.36, "rev-vdW-DF2": 0.41}, {"member": "Pd", "note": "Its flat form's atoms differ in height by 1.1 Å, so that form isn't a level layer. A reacted structure lies 0.5 eV lower in r²SCAN+rVV10. Its own record lists doubts.", "r²SCAN+rVV10": 1.17, "PBEsol": 0.89, "rev-vdW-DF2": 0.9}, {"member": "Pt", "note": "The surface reacts, and a lower structure may well have been missed.", "r²SCAN+rVV10": 0.95, "PBEsol": 0.57, "rev-vdW-DF2": 0.59}, {"member": "Re", "note": "In HSE06+D3(BJ) a structure is from another search. The surface reacts, and a lower structure may well have been missed.", "r²SCAN+rVV10": 2.26, "PBEsol": 1.87, "rev-vdW-DF2": 1.8}, {"member": "Rh", "note": "Its flat form's atoms differ in height by 1.3 Å, so that form isn't a level layer. A reacted structure lies 2.5 eV lower in r²SCAN+rVV10. Its own record lists doubts.", "r²SCAN+rVV10": 1.7}, {"member": "Ta", "note": "The surface reacts, and a lower structure may well have been missed.", "r²SCAN+rVV10": 0.42, "PBEsol": 0.33, "rev-vdW-DF2": 0.01}, {"member": "W", "note": "The surface reacts, and a lower structure may well have been missed.", "r²SCAN+rVV10": 1.38, "PBEsol": 1.04, "rev-vdW-DF2": 0.74}, {"member": "Zn", "note": "Its flat form's atoms differ in height by 1.0 Å, so that form isn't a level layer. Its own record lists doubts.", "r²SCAN+rVV10": 0.91, "PBEsol": 0.78, "rev-vdW-DF2": 0.49}], "agreement": {"margin": 0.04, "all methods": {"on_each_member's_sign": {"agree": 14, "disagree": 1, "too_close_to_tell": 1}, "on_each_pair's_order": {"agree": 102, "disagree": 10, "too_close_to_tell": 8}}, "PBEsol against r²SCAN+rVV10": {"on_each_member's_sign": {"agree": 16, "disagree": 0}, "on_each_pair's_order": {"agree": 110, "disagree": 0, "too_close_to_tell": 10}, "mean_difference": -0.236, "mean_absolute_difference_as_percent_of_the_mean_size": 22.4, "mean_absolute_difference_in_changes_between_members_as_percent_of_their_mean_size": 18.6}, "rev-vdW-DF2 against r²SCAN+rVV10": {"on_each_member's_sign": {"agree": 14, "disagree": 1, "too_close_to_tell": 1}, "on_each_pair's_order": {"agree": 106, "disagree": 9, "too_close_to_tell": 5}, "mean_difference": -0.361, "mean_absolute_difference_as_percent_of_the_mean_size": 33.4, "mean_absolute_difference_in_changes_between_members_as_percent_of_their_mean_size": 18.4}}}]}